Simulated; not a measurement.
{"formula": "Fr2P3", "space_group": "Fmmm", "property": "Bader charges", "method": {"name": "r²SCAN+rVV10, with Bader's analysis of the density", "program": "our DFT code", "known_error": "In our tests on over 100 crystals, our DFT code's and VASP's mean charges of an element differed by 0.01 e in the median, and by about 0.3 e at most, in perchlorates, where our DFT code's match a calculation with all the electrons."}, "notes": ["A Bader charge is not an oxidation state: in a salt it's usually smaller, and in an alloy it also counts how the atoms share the space.", "Our own script averages the atoms' charges, and gives any maximum of the density on a bond between two like atoms of a non-metal or metalloid to those atoms.", "The values leave out spin–orbit coupling.", "The remaining notes are on the crystal's structure and ground state.", "Nearly all the compounds of Fr from which the hull is built are copies of like elements' compounds, so a missing competing phase is likelier than usual."], "caution": "The crystal's structure or ground state is in some doubt; see the notes after the results.", "values": {"mean_charges_e": {"Fr": 0.76, "P": -0.51}, "mean_basin_volumes_Å3": {"Fr": 44.1, "P": 30.6}}, "structure": {"cell": {"a": 9.55, "b": 10.189, "c": 15.083}, "sites": [["Fr", "8f", 0.25, 0.25, 0.25], ["Fr", "8h", 0, 0.2106, 0], ["P", "8i", 0, 0, 0.3564], ["P", "16n", 0.1944, 0, 0.4287]], "relaxed_in": "r²SCAN+rVV10", "starting_structure": "a guess, made by putting other elements into another crystal's structure, with its cell estimated from like compounds, by learned potentials and a fit to DFT's volumes"}, "ground_state": {"method": "r²SCAN+rVV10", "program": "our DFT code", "energy_above_hull_meV_per_atom": 0, "magnetic_order": "none"}, "notes_on_the_results": {"notes": ["The remaining notes are on the crystal's structure and ground state.", "At its size, the gap in r²SCAN+rVV10 is typically 20 to 40% too narrow, by our tests, and can be under half the real one."]}, "run_times": {"this_property": ["Our DFT code, r²SCAN+rVV10 single point with Bader charges (10 atoms, 128 k-points): 55 s on 4 vCPUs (Intel Xeon)."]}}